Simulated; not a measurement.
{"material": "A monolayer of CuBiP₂S₆, of CuInP₂S₆'s type, in a vertical field", "series": ["A monolayer of CuBiP₂S₆, of CuInP₂S₆'s type: the vertical field changes"], "method": "Plane-wave PAW DFT in VASP, for free-standing layers, in r²SCAN+rVV10, PBEsol and LDA at 600 eV and 6×6 k-points. Each method's structures were relaxed with no field or carriers, and their atoms are held, so only the electrons respond. A uniform field is applied across the layers, with a dipole correction. The stated field is the one in the vacuum, which is D/ε₀, and is positive upward. HSE06 gives single points on the r²SCAN+rVV10 structures, at 450 eV and 3×3 k-points. Levels are generalised Kohn–Sham ones, on the mesh and the lines of symmetry, or for HSE06 on its mesh and at the main method's edges and valleys. There is no spin or spin–orbit coupling. Each layer's type of structure is assumed, and it may never have been made in that form. The FFT grids are set by hand, so that compared runs share them, and VASP warns wherever one is under its accurate size.", "definitions": "The cell is hexagonal, with 10 atoms. The polar shift is the height of the mobile ion (Cu or Ag) over the middle of the chalcogens' two planes. The top of the reversal is the highest point of the path by which every cell reverses at once, with the lattice held and with no field or carriers. Its mirror image is then as high, and a path through a symmetric midway form crosses both. The opposite polarity is the polar form's mirror image, and so has these gaps and energies, and the opposite steps, at the opposite fields. The potential's step is the electrostatic potential in the vacuum above less that below, and so is positive where the dipole points up. Here the applied field's own drop is taken out, so the step has the layers' own dipole and the induced one. The screened thickness is the step's slope against the field, which for a uniform slab is its thickness times 1 − 1/ε. A gap is null where it wasn't calculated, or where the vacuum's own levels come near the conduction edge. Each list runs over the stated points.", "known_errors": ["The response to a field wasn't checked against measurements.", "With the atoms held, the lattice's own response is missing.", "Band edges and gaps weren't checked against measurements. These methods' gaps, HSE06's included, are usually under a free layer's quasiparticle gap."], "fields_V_per_nm": [-2, -1, -0.4, 0, 0.4, 1, 2], "polar form": {"potential's_step_mV": {"r²SCAN+rVV10": [-761.3, -240.1, 72.5, 281.0, 489.4, 802.1, 1323.3], "PBEsol": [-780.8, -253.7, 62.4, 273.2, 484.0, 800.1, 1327.3], "LDA": [-788.6, -260.6, 56.0, 267.1, 478.2, 794.9, 1322.9], "HSE06": [-751.5, null, null, 283.9, null, null, 1319.3]}, "screened_thickness_A": {"r²SCAN+rVV10": 5.21, "PBEsol": 5.27, "LDA": 5.28, "HSE06": 5.18}, "gap_eV": {"r²SCAN+rVV10": [2.351, 2.344, 2.34, 2.337, 2.333, 2.328, 2.319], "PBEsol": [2.05, 2.046, 2.044, 2.042, 2.04, 2.037, 2.032], "LDA": [2.018, 2.016, 2.014, 2.013, 2.011, 2.009, 2.006], "HSE06": [2.938, null, null, 2.93, null, null, 2.921]}}, "energies_meV_per_cell": {"the top of the reversal over the polar form": {"r²SCAN+rVV10": [179.39, 182.94, 185.15, 186.65, 188.18, 190.51, 194.53], "PBEsol": [155.98, 159.21, 161.23, 162.61, 164.01, 166.17, 169.9], "LDA": [156.25, 159.54, 161.58, 162.98, 164.39, 166.56, 170.29]}, "the mirror image of the reversal's top over the polar form": {"r²SCAN+rVV10": [173.5, 180.0, 183.97, 186.65, 189.35, 193.45, 200.41], "PBEsol": [149.77, 156.11, 159.99, 162.61, 165.25, 169.27, 176.11], "LDA": [151.05, 156.94, 160.54, 162.98, 165.43, 169.16, 175.49]}}, "r²SCAN+rVV10_structure_of_the_polar_form": {"cell_A": [[5.4127, -3.125, 0.0], [5.4127, 3.125, 0.0], [0.0, 0.0, 18.0]], "fractional_positions": {"Cu": "0.3333 0.3333 0.5753", "Bi": "0.6667 0.6667 0.4846", "P": "0.0000 0.0000 0.5601; 0.0000 0.0000 0.4348", "S": "0.9906 0.3164 0.5958; 0.6709 0.2874 0.4042; 0.6931 0.9906 0.5958; 0.0417 0.6709 0.4042; 0.3164 0.6931 0.5958; 0.2874 0.0417 0.4042"}}, "run_times": ["r²SCAN+rVV10 relaxation in VASP, 5 runs (10 atoms): 410 to 1,642 s each on 16 vCPUs (AMD EPYC, Intel Xeon).", "r²SCAN+rVV10 relaxation in VASP, 2 runs (10 atoms): 796 to 1,013 s each on 32 vCPUs (AMD EPYC).", "r²SCAN+rVV10 elastic band in VASP, 5 runs (10 atoms): 1,816 to 3,614 s each on 32 vCPUs (AMD EPYC).", "r²SCAN+rVV10 single point and bands in a field in VASP, 12 runs (10 atoms): 283 to 463 s each on 32 vCPUs (AMD EPYC, Intel Xeon).", "r²SCAN+rVV10 single point and bands in VASP, 2 runs (10 atoms): 356 to 493 s each on 32 vCPUs (AMD EPYC, Intel Xeon).", "PBEsol relaxation in VASP, 2 runs (10 atoms): 338 to 917 s each on 8 vCPUs (AMD EPYC, Intel Xeon).", "PBEsol relaxation in VASP, 4 runs (10 atoms): 742 to 992 s each on 16 vCPUs (AMD EPYC).", "PBEsol elastic band in VASP, 3 runs (10 atoms): 1,894 to 2,502 s each on 32 vCPUs (AMD EPYC, Intel Xeon).", "PBEsol single point and bands in a field in VASP, 6 runs (10 atoms): 171 to 281 s each on 16 vCPUs (AMD EPYC, Intel Xeon).", "PBEsol single point and bands in VASP (10 atoms): 451 s on 16 vCPUs (AMD EPYC).", "PBEsol single point and bands in a field in VASP, 6 runs (10 atoms): 171 to 437 s each on 32 vCPUs (AMD EPYC, Intel Xeon).", "PBEsol single point and bands in VASP (10 atoms): 148 s on 32 vCPUs (AMD EPYC).", "LDA relaxation in VASP, 2 runs (10 atoms): 337 to 914 s each on 8 vCPUs (AMD EPYC, Intel Xeon).", "LDA relaxation in VASP, 4 runs (10 atoms): 804 to 1,092 s each on 16 vCPUs (AMD EPYC).", "LDA elastic band in VASP, 3 runs (10 atoms): 1,733 to 1,878 s each on 32 vCPUs (AMD EPYC, Intel Xeon).", "LDA single point and bands in a field in VASP, 6 runs (10 atoms): 157 to 268 s each on 16 vCPUs (AMD EPYC).", "LDA single point and bands in VASP (10 atoms): 180 s on 16 vCPUs (AMD EPYC).", "LDA single point and bands in a field in VASP, 6 runs (10 atoms): 165 to 257 s each on 32 vCPUs (AMD EPYC, Intel Xeon).", "LDA single point and bands in VASP (10 atoms): 137 s on 32 vCPUs (AMD EPYC).", "HSE06 single point in VASP, 3 runs (10 atoms): 422 to 579 s each on 32 vCPUs (AMD EPYC, Intel Xeon)."]}